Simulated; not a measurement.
{"material": "Pm-3n Mo₃Ge(100) on P2₁/c LaVO₄(001)", "family": "metals on semiconductors and insulators", "design": {"substrate": "LaVO4", "film": "Mo3Ge", "fit": 1}, "method": "One abrupt interface between two stoichiometric slabs in vacuum, at 0 K, with the film strained to the substrate. Indices are on the axes of each space group's standard setting. Each crystal was relaxed beforehand in r²SCAN+rVV10 in VASP. The learned potential PET-MAD ranked its faces and endings, and with D3 chose the arrangement, and but for magnetic metals and some other magnets set the film's thinning and inner displacements and each slab's far face, which DFT holds as they are. r²SCAN+rVV10 in our DFT code (PAW, 480 eV, dipole correction) relaxed up to 6 Å on each side of the interface, and the same atoms of each slab alone, for up to three pairs of endings. The values are those of the pair with the highest work of separation less the cost of its two cuts, which is the potential's less what the bare slabs gain in DFT. Band edges are those of the unstrained bulk crystals in HSE06, plus any spin–orbit shift from r²SCAN in VASP, lined up by the atoms' potentials in each slab's middle, and followed to the interface along any field there.", "check_against_measurements": {"summary": "The barriers were compared with published measurements on 249 pairs, whatever face was measured and with a pair's two barriers related by its measured gap, and were 0.45 eV off for electrons and 0.53 for holes (root mean square), with the largest misses on wide gaps. Their differences between two substrates under one metal beat predicting none, though for electrons only narrowly without the gaps of over 5 eV, but those between two metals on one substrate didn't: they were 0.44 eV off against 0.38, though 70% of those measured at 0.2 eV or more had the right sign. The works were compared with those of 62 pairs, mostly from liquid drops on ceramics or glass and then raised by 28% (the median by which the solid metals' calculated surface energies exceed their liquids' measured surface tensions), and were 0.76 J/m² too high on average, most of all on nitrides, SiC and diamond, and their differences were worse than predicting none (1.04 against 0.54 J/m²). The dipole is unchecked. Where two metals' barriers were calculated to differ by 0.65 eV or more, the measured difference was typically a third of that, so a ranking of metals is the calculation's, and may not hold in real contacts. The 25 electron barriers that were calculated at 0.6 eV or less, with 1.5 eV or more for holes, were 0.5 eV too low on average. About a fifth of the library was added after this comparison: most of its magnets, ordered alloys and semimetals, every crystal of over 24 atoms, and those with Pr, Nd or a noble gas. Eleven electron barriers with those metals, seven of them Cr's, were then 0.77 eV off, or 0.43 without Cr on BN, which was 2.2 eV too low. Three more were stopped unfinished.", "properties": {"electron barrier": {"bar": "missed, with an error in a change of substrate of 0.63 eV, against a bar of 0.40 and 1.31 for predicting no change", "least_change_taken_as_resolved": "0.65 eV"}, "hole barrier": {"bar": "missed, with an error in a change of substrate of 0.80 eV, against a bar of 0.40 and 1.71 for predicting no change", "least_change_taken_as_resolved": "0.8 eV"}}, "failed": {"a barrier's change between two metals on one substrate": "an error of 0.44 eV, against a bar of 0.40 and 0.38 for predicting no change", "work of separation": "an error in a change of 1.04 J/m², against a bar of 0.45 and 0.54 for predicting no change"}}, "known_limit": "Against measurements of liquid metals on crystals with a gap, this method's works of separation did worse than predicting no change. They are those of ideal, clean faces, and can be many times the measured ones, above all on diamond, SiC and nitrides.", "warnings": ["Nothing tests how far the two crystals would react in time, or whether this interface could be grown. Other faces, endings or oxygen contents can give very different values."], "substrate": {"formula": "LaVO4", "space_group": "P2_1/c", "lattice_lengths_A": [6.707, 7.258, 8.361], "face": "(001)", "cells_in_the_ending": 1, "outer_planes_before_relaxing": "O, O₂ at 0.7 Å, LaV at 1.3 Å, LaO₂ at 1.6 Å", "on_the_relaxed_bare_face": "each element's outermost atom lies at a depth of 0.0 Å for O, 1.0 Å for V and 1.4 Å for La", "hse06_gap_eV": 5.12, "r2scan_rvv10_gap_without_spin_orbit_coupling_eV": 3.9, "spin_orbit_coupling_included": true, "bare_ionisation_energy_eV": 8.5, "bare_electron_affinity_eV": 3.38}, "film": {"formula": "Mo3Ge", "space_group": "Pm-3n", "lattice_lengths_A": [4.932, 4.932, 4.932], "face": "(100)", "cells_in_the_ending": 1, "outer_planes_before_relaxing": "Mo, Mo₂Ge at 1.2 Å, Mo at 2.5 Å", "on_the_relaxed_bare_face": "each element's outermost atom lies at a depth of 0.0 Å for Mo and 0.8 Å for Ge", "note": "The lattice lengths are the unstrained crystal's, and the bare levels the strained film's.", "bare_work_function_eV": 4.09}, "fit": "2 cells of Mo₃Ge(100) on 1 of LaVO₄(001), with [01-1] along [100], in 48.7 Å² and 112 atoms; the film is strained by +4.1% and −3.8% in the plane and +0.1% along its normal", "values": {"electron_barrier_eV": 0.77, "hole_barrier_eV": 4.35, "work_of_separation_J_per_m2": 1.51, "shortest_distance_across_A": 2.04, "interface_dipole_eV": -0.05}, "standard_errors": {"work_of_separation_J_per_m2": 0.07, "electron_barrier_eV": 0.13, "hole_barrier_eV": 0.13, "interface_dipole_eV": 0.15, "shortest_distance_across_A": 0.01}, "definitions": {"electron_barrier_eV": "The substrate's conduction edge less the Fermi level.", "hole_barrier_eV": "The Fermi level less the substrate's valence edge.", "work_of_separation_J_per_m2": "The energy to part the interface into two relaxed slabs, with the film still strained.", "shortest_distance_across_A": "The shortest distance between an atom of the substrate and one of the film.", "interface_dipole_eV": "How far joining raises the film's levels against the substrate's, from where a common vacuum level puts them.", "standard_errors": "Rough allowances for tied endings, a field in a slab, charge in r²SCAN's bands or a semimetal's gap on the k-mesh. They aren't statistical, and leave out the method's own error."}, "search": ["the learned potential PET-MAD, with D3's dispersion, relaxed 32 placings of 2 pairs of endings, and has a work of separation of 1.55 J/m² for this one", "LaVO₄ ends, before relaxing and in one cell of its face, in O, O₂ at 0.7 Å, LaV at 1.3 Å, LaO₂ at 1.6 Å", "Mo₃Ge ends, before relaxing and in one cell of its face, in Mo, Mo₂Ge at 1.2 Å, Mo at 2.5 Å"], "other_endings": ["in the same DFT with Mo₃Ge ending in Mo₂Ge, Mo at 1.2 Å, Mo₂Ge at 2.5 Å, which ranks 0.13 J/m² behind: electron barrier 1.02 eV, hole barrier 4.10 eV, dipole +0.24 eV and work of separation 1.37 J/m², with a bare work function of 4.65 eV for Mo₃Ge and Mo–O nearest across (its joined cell's furthest atom, of O, moved 0.69 Å)", "another pair of endings ties with the first, in this ranking or in the potential's alone, so its values could have come first"], "bonding": "shortest distance across 2.04 Å (Mo–O, the film's atom first); contacts within 1.17 times their covalent radii and 0.7 Å of both atoms' shortest: Mo–O 10.3 per nm² at 2.04–2.28 Å, Mo–La 2.1 per nm² at 4.01 Å", "structure": {"cell_A": [[6.707, 0.0, 0.0], [0.0, 7.258, 0.0], [0.0, 0.0, 46.08]], "symbols": "O O O V La O O La V O O O O O O V La O O La V O O O O O O V La O O La V O O O O O O V La O O La V O O O O O O V La O O La V O O O O O O V La O O La V O O O Mo Mo Ge Mo Mo Mo Ge Mo Mo Mo Ge Mo Mo Mo Ge Mo Mo Mo Ge Mo Mo Mo Ge Mo Mo Mo Ge Mo Mo Mo Ge Mo Mo Mo Ge Mo Mo Mo Ge Mo", "substrate_atoms": 72, "positions_from_the_learned_potential_A": [[3.8, 4.62, 7.09], [1.44, 6.18, 7.76], [3.35, 1.46, 7.68], [2.48, 4.87, 8.13], [5.76, 4.83, 8.5], [5.64, 7.22, 8.54], [1.3, 3.58, 8.31], [1.19, 1.17, 8.85], [4.46, 1.19, 8.88], [3.42, 5.19, 9.54], [5.48, 2.53, 9.28], [3.44, 0.88, 10.22], [1.07, 6.58, 10.5], [5.73, 4.8, 11.03], [0.88, 2.12, 11.08], [6.68, 6.09, 11.68], [3.28, 6.14, 11.77], [3.14, 3.65, 12.01], [5.53, 0.03, 12.09], [5.34, 2.5, 12.17], [1.96, 2.45, 12.36], [1.05, 5.65, 12.9], [2.9, 1.13, 12.92], [0.87, 2.86, 13.58], [5.29, 4.4, 13.8], [3.26, 6.13, 14.46], [5.11, 1.61, 14.49], [4.22, 4.83, 15.05], [0.83, 4.77, 15.21], [0.66, 7.24, 15.35], [3.06, 3.61, 15.43], [2.89, 1.14, 15.57], [6.21, 1.2, 15.73], [5.31, 5.23, 16.29], [0.45, 2.5, 16.31], [5.13, 0.77, 16.97], [2.85, 6.49, 17.19], [0.82, 4.76, 17.85], [2.66, 2.02, 17.88], [1.77, 6.06, 18.43], [5.09, 6.12, 18.6], [4.92, 3.65, 18.74], [0.61, 0.02, 18.82], [0.44, 2.49, 18.96], [3.76, 2.43, 19.12], [2.86, 5.65, 19.68], [4.71, 1.13, 19.7], [2.68, 2.86, 20.36], [0.4, 4.4, 20.58], [5.08, 6.13, 21.24], [0.22, 1.61, 21.27], [6.0, 4.8, 21.78], [2.61, 4.76, 21.91], [2.5, 7.24, 22.07], [4.82, 3.61, 22.15], [4.72, 1.17, 22.36], [1.34, 1.18, 22.47], [0.36, 5.16, 23.06], [2.34, 2.46, 23.09], [0.35, 0.69, 23.74], [4.58, 6.64, 24.13], [2.47, 4.89, 24.67], [4.63, 2.22, 24.68], [3.51, 6.09, 25.33], [0.12, 5.94, 25.31], [0.22, 3.54, 25.63], [2.4, 0.0, 26.08], [2.38, 2.51, 25.57], [5.71, 2.34, 26.04], [4.62, 5.31, 26.39], [6.65, 0.93, 26.5], [4.21, 2.37, 27.2], [5.69, 7.08, 38.78], [4.04, 1.63, 38.78], [6.54, 2.55, 38.99], [1.51, 0.73, 37.99], [5.7, 1.64, 36.56], [0.67, 3.44, 36.56], [6.54, 6.17, 36.5], [1.51, 0.73, 35.43], [5.7, 7.08, 34.15], [4.02, 1.64, 34.15], [6.54, 2.55, 34.15], [1.51, 0.74, 32.94], [5.71, 1.63, 31.69], [0.68, 3.43, 31.72], [6.57, 6.17, 31.71], [1.55, 0.75, 30.43], [5.68, 7.13, 29.4], [4.0, 1.65, 29.16], [6.63, 2.56, 29.21], [1.3, 0.36, 27.99], [2.33, 3.45, 38.78], [0.69, 5.26, 38.78], [3.18, 6.17, 38.99], [4.86, 4.36, 37.99], [2.34, 5.27, 36.56], [4.02, 7.07, 36.56], [3.19, 2.54, 36.5], [4.86, 4.36, 35.43], [2.35, 3.45, 34.15], [0.67, 5.27, 34.15], [3.18, 6.18, 34.15], [4.86, 4.36, 32.96], [2.36, 5.26, 31.71], [4.02, 7.06, 31.71], [3.22, 2.52, 31.72], [4.88, 4.38, 30.49], [2.39, 3.55, 29.42], [0.67, 5.29, 29.23], [3.22, 6.18, 29.16], [4.91, 4.14, 28.03]], "relaxed_positions_A": [[3.8, 4.62, 7.09], [1.44, 6.18, 7.76], [3.35, 1.46, 7.68], [2.48, 4.87, 8.13], [5.76, 4.83, 8.5], [5.64, 7.22, 8.54], [1.3, 3.58, 8.31], [1.19, 1.17, 8.85], [4.46, 1.19, 8.88], [3.42, 5.19, 9.54], [5.48, 2.53, 9.28], [3.44, 0.88, 10.22], [1.07, 6.58, 10.5], [5.73, 4.8, 11.03], [0.88, 2.12, 11.08], [6.68, 6.09, 11.68], [3.28, 6.14, 11.77], [3.14, 3.65, 12.01], [5.53, 0.03, 12.09], [5.34, 2.5, 12.17], [1.96, 2.45, 12.36], [1.05, 5.65, 12.9], [2.9, 1.13, 12.92], [0.87, 2.86, 13.58], [5.29, 4.4, 13.8], [3.26, 6.13, 14.46], [5.11, 1.61, 14.49], [4.22, 4.83, 15.05], [0.83, 4.77, 15.21], [0.66, 7.24, 15.35], [3.06, 3.61, 15.43], [2.89, 1.14, 15.57], [6.21, 1.2, 15.73], [5.31, 5.23, 16.29], [0.45, 2.5, 16.31], [5.13, 0.77, 16.97], [2.85, 6.49, 17.19], [0.82, 4.76, 17.85], [2.66, 2.02, 17.88], [1.77, 6.06, 18.43], [5.09, 6.12, 18.6], [4.92, 3.65, 18.74], [0.61, 0.02, 18.82], [0.44, 2.49, 18.96], [3.76, 2.43, 19.12], [2.86, 5.65, 19.68], [4.71, 1.13, 19.7], [2.68, 2.86, 20.36], [0.4, 4.4, 20.58], [5.08, 6.13, 21.24], [0.22, 1.61, 21.27], [6.0, 4.81, 21.79], [2.61, 4.77, 21.97], [2.5, 7.24, 22.1], [4.83, 3.61, 22.16], [4.73, 1.16, 22.43], [1.34, 1.19, 22.48], [0.37, 5.18, 23.05], [2.3, 2.48, 23.1], [0.32, 0.7, 23.72], [4.61, 6.6, 24.13], [2.48, 4.87, 24.68], [4.59, 2.2, 24.68], [3.52, 6.08, 25.35], [0.13, 5.96, 25.32], [0.16, 3.57, 25.62], [2.4, 0.0, 26.03], [2.33, 2.52, 25.62], [5.67, 2.33, 26.04], [4.61, 5.34, 26.45], [6.74, 1.0, 26.45], [4.2, 2.29, 27.19], [5.72, 7.07, 38.81], [4.08, 1.63, 38.82], [6.57, 2.54, 39.03], [1.54, 0.72, 38.03], [5.73, 1.64, 36.6], [0.71, 3.43, 36.6], [6.58, 6.17, 36.54], [1.54, 0.73, 35.47], [5.74, 7.08, 34.19], [4.06, 1.63, 34.19], [6.57, 2.54, 34.18], [1.54, 0.72, 32.96], [5.75, 1.64, 31.74], [0.7, 3.44, 31.73], [6.59, 6.16, 31.73], [1.56, 0.78, 30.45], [5.71, 7.09, 29.45], [4.06, 1.64, 29.22], [6.65, 2.55, 29.22], [1.3, 0.27, 28.02], [2.37, 3.44, 38.81], [0.72, 5.26, 38.82], [3.22, 6.17, 39.03], [4.9, 4.35, 38.03], [2.38, 5.27, 36.6], [4.06, 7.06, 36.6], [3.22, 2.54, 36.54], [4.9, 4.35, 35.47], [2.38, 3.45, 34.19], [0.7, 5.26, 34.19], [3.22, 6.17, 34.18], [4.9, 4.34, 32.96], [2.39, 5.28, 31.75], [4.04, 7.07, 31.75], [3.25, 2.51, 31.74], [4.88, 4.37, 30.49], [2.4, 3.52, 29.44], [0.7, 5.27, 29.23], [3.23, 6.18, 29.23], [4.94, 4.09, 28.03]], "largest_force_eV_per_A": 0.054}, "run_times": ["structure search with the learned potential PET-MAD and D3 (112 atoms): 236 s on 16 vCPUs (AMD EPYC).", "r²SCAN+rVV10 potentials and edges of a bulk crystal in our DFT code (24 atoms): 20 s on 16 vCPUs (AMD EPYC).", "HSE06 band edges of a bulk crystal in our DFT code (24 atoms): 9 s on 60 vCPUs (AMD EPYC).", "r²SCAN+rVV10 relaxation of a slab in our DFT code, 5 runs (40 to 112 atoms): 84 to 530 s each on 16 vCPUs (AMD EPYC).", "r²SCAN+rVV10 single point of a slab in our DFT code, 2 runs (112 atoms): 168 to 301 s each on 60 vCPUs (Intel Xeon).", "r²SCAN+rVV10 single point of a slab in our DFT code, 3 runs (40 to 72 atoms): 49 to 97 s each on 16 vCPUs (AMD EPYC)."]}